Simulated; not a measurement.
{"material": "I-42d CdSnAs₂(110) on F-43m ZrCoBi(110)", "family": "junctions of semiconductors and insulators", "design": {"substrate": "ZrCoBi", "film": "CdSnAs2", "fit": 1}, "method": "One abrupt interface between two stoichiometric slabs in vacuum, at 0 K, with the film strained to the substrate. Indices are on the axes of each space group's standard setting. Each crystal was relaxed beforehand in r²SCAN+rVV10 in VASP. The learned potential PET-MAD ranked its faces and endings, and with D3 chose the arrangement, and but for magnetic metals and some other magnets set the film's thinning and inner displacements and each slab's far face, which DFT holds as they are. r²SCAN+rVV10 in our DFT code (PAW, 480 eV, dipole correction) relaxed up to 6 Å on each side of the interface, and the same atoms of each slab alone, for up to three pairs of endings. The values are those of the pair with the highest work of separation less the cost of its two cuts, which is the potential's less what the bare slabs gain in DFT. Band edges are those of the unstrained bulk crystals in HSE06, plus any spin–orbit shift from r²SCAN in VASP, lined up by the atoms' potentials in each slab's middle, and followed to the interface along any field there.", "check_against_measurements": {"summary": "The valence offsets were compared with published measurements on 103 pairs, whatever face was measured, and the conduction offsets on 40, many of them derived from measured gaps. They were 0.91 and 0.93 eV off (root mean square). Half of the valence offsets were within 0.38 eV, but 19 missed by over 1 eV, and the worst by 3.9 eV. Sorted afterwards, those with a face that is said to be made neutral by a partly filled plane, or with a warning of a field, did no better than predicting no change, and those with a gap of over 6 eV were about 1.2 eV off. The work and the dipole are unchecked. About a fifth of the library was added after this comparison: most of its magnets, ordered alloys and semimetals, every crystal of over 24 atoms, and those with Pr, Nd or a noble gas.", "properties": {"valence offset": {"bar": "missed, with a mean error in a change of 0.92 eV, against a bar of 0.35 and 1.76 for predicting no change", "least_change_taken_as_resolved": "0.95 eV"}, "conduction offset": {"bar": "missed, with a mean error in a change of 0.70 eV, against a bar of 0.35 and 1.42 for predicting no change", "least_change_taken_as_resolved": "0.95 eV"}}}, "known_limit": "Our DFT code often warns that a k-mesh, which is shifted off Γ, lacks the crystal's symmetry. For 107 bulk crystals with that warning, the HSE06 gaps were within 0.1 eV of VASP's. Its effect on the slabs is untested.", "warnings": ["Nothing tests how far the two crystals would react in time, or whether this interface could be grown. Other faces, endings or oxygen contents can give very different values."], "caution": "Some of these results are doubtful; see the notes after them.", "substrate": {"formula": "ZrCoBi", "space_group": "F-43m", "lattice_lengths_A": [6.167, 6.167, 6.167], "face": "(110)", "cells_in_the_ending": 1, "outer_planes_before_relaxing": "ZrCoBi, ZrCoBi at 2.2 Å", "on_the_relaxed_bare_face": "each element's outermost atom lies at a depth of 0.0 Å for Bi, 0.4 Å for Zr and 0.5 Å for Co", "hse06_gap_eV": 1.3, "r2scan_rvv10_gap_without_spin_orbit_coupling_eV": 1.14, "spin_orbit_coupling_included": true, "bare_ionisation_energy_eV": 4.5, "bare_electron_affinity_eV": 3.21}, "film": {"formula": "CdSnAs2", "space_group": "I-42d", "lattice_lengths_A": [6.121, 6.121, 11.989], "face": "(110)", "cells_in_the_ending": 1, "outer_planes_before_relaxing": "CdSnAs₂, CdSnAs₂ at 2.2 Å", "on_the_relaxed_bare_face": "each element's outermost atom lies at a depth of 0.0 Å for As, 0.9 Å for Cd and 0.9 Å for Sn", "note": "The lattice lengths are the unstrained crystal's, and the bare levels the strained film's.", "hse06_gap_eV": 0.19, "r2scan_rvv10_gap_without_spin_orbit_coupling_eV": 0.05, "spin_orbit_coupling_included": true, "bare_ionisation_energy_eV": 5.15, "bare_electron_affinity_eV": 4.95}, "fit": "1 cell of CdSnAs₂(110) on 2 of ZrCoBi(110), with [1-11] along [1-1-2], in 53.8 Å² and 110 atoms; the film is strained by +2.9% and +0.8% in the plane and −1.6% along its normal", "values": {"valence_offset_eV": -0.05, "conduction_offset_eV": -1.16, "work_of_separation_J_per_m2": 2.09, "shortest_distance_across_A": 2.32, "interface_dipole_eV": 0.59, "alignment": "between types I and II, as the two valence edges are nearly level"}, "standard_errors": {"valence_offset_eV": 0.2, "conduction_offset_eV": 0.2, "interface_dipole_eV": 0.2}, "definitions": {"valence_offset_eV": "The film's valence edge less the substrate's.", "conduction_offset_eV": "The film's conduction edge less the substrate's.", "work_of_separation_J_per_m2": "The energy to part the interface into two relaxed slabs, with the film still strained.", "shortest_distance_across_A": "The shortest distance between an atom of the substrate and one of the film.", "interface_dipole_eV": "How far joining raises the film's levels against the substrate's, from where a common vacuum level puts them.", "standard_errors": "Rough allowances for tied endings, a field in a slab, charge in r²SCAN's bands or a semimetal's gap on the k-mesh. They aren't statistical, and leave out the method's own error."}, "search": ["the learned potential PET-MAD, with D3's dispersion, relaxed 32 placings, and has a work of separation of 2.10 J/m² for this one", "ZrCoBi ends, before relaxing and in one cell of its face, in ZrCoBi, ZrCoBi at 2.2 Å", "CdSnAs₂ ends, before relaxing and in one cell of its face, in CdSnAs₂, CdSnAs₂ at 2.2 Å"], "other_endings": [], "bonding": "shortest distance across 2.32 Å (As–Co, the film's atom first); contacts within 1.17 times their covalent radii and 0.7 Å of both atoms' shortest: As–Co 3.7 per nm² at 2.32–2.34 Å, Sn–Zr 1.9 per nm² at 2.87 Å, As–Zr 7.4 per nm² at 2.90–3.00 Å, Cd–Zr 1.9 per nm² at 2.92 Å, Cd–Bi 1.9 per nm² at 2.98 Å, Sn–Bi 1.9 per nm² at 2.99 Å", "structure": {"cell_A": [[4.361, 6.167, 0.0], [-4.361, 6.167, 0.0], [0.0, 0.0, 60.48]], "symbols": "Zr Co Bi Zr Co Bi Zr Co Bi Zr Co Bi Zr Co Bi Zr Co Bi Zr Co Bi Zr Co Bi Zr Co Bi Zr Co Bi Zr Co Bi Zr Co Bi Zr Co Bi Zr Co Bi Zr Co Bi Zr Co Bi Zr Co Bi Zr Co Bi Zr Co Bi Zr Co Bi Zr Co Bi Zr Co Bi As Cd Sn As As Cd Sn As As Cd Sn As As Cd Sn As As Cd Sn As As Cd Sn As As Cd Sn As As Cd Sn As As Cd Sn As As Cd Sn As As Cd Sn As", "substrate_atoms": 66, "positions_from_the_learned_potential_A": [[-0.0, 12.3, 7.69], [2.18, 4.61, 7.75], [-0.0, 3.04, 7.31], [2.18, 3.11, 9.64], [-0.0, 1.5, 9.69], [2.18, 6.2, 9.79], [0.0, 12.32, 11.92], [2.18, 4.62, 11.92], [-0.0, 3.07, 11.87], [-2.18, 9.25, 14.07], [0.0, 1.54, 14.07], [-2.18, 6.17, 14.07], [0.0, 6.17, 16.25], [2.18, 4.63, 16.25], [0.0, 3.08, 16.25], [2.18, 3.08, 18.43], [0.0, 1.54, 18.43], [-2.18, 6.17, 18.43], [0.0, 0.0, 20.61], [2.18, 4.63, 20.61], [0.0, 3.08, 20.61], [2.18, 3.08, 22.79], [0.0, 1.54, 22.79], [-2.18, 6.17, 22.79], [-0.0, 12.32, 24.95], [2.18, 4.62, 24.94], [0.0, 3.07, 24.98], [-2.16, 9.25, 27.17], [0.0, 1.53, 27.14], [-2.18, 6.19, 27.07], [0.01, 12.26, 29.26], [2.19, 4.69, 29.25], [-0.0, 3.12, 29.3], [-0.0, 6.14, 7.69], [-2.18, 4.61, 7.75], [-0.0, 9.21, 7.31], [-2.18, 3.11, 9.64], [-0.0, 7.67, 9.69], [-2.18, 6.2, 9.79], [0.0, 6.15, 11.92], [-2.18, 4.62, 11.92], [-0.0, 9.24, 11.87], [2.18, 9.25, 14.07], [0.0, 7.71, 14.07], [2.18, 6.17, 14.07], [0.0, 12.33, 16.25], [-2.18, 4.63, 16.25], [-0.0, 9.25, 16.25], [-2.18, 3.08, 18.43], [0.0, 7.71, 18.43], [2.18, 6.17, 18.43], [0.0, 6.17, 20.61], [-2.18, 4.63, 20.61], [0.0, 9.25, 20.61], [-2.18, 3.08, 22.79], [0.0, 7.71, 22.79], [2.18, 6.17, 22.79], [0.0, 6.15, 24.94], [-2.18, 4.62, 24.93], [-0.0, 9.24, 24.96], [2.16, 9.25, 27.16], [-0.0, 7.7, 27.14], [2.18, 6.18, 27.09], [-0.01, 6.14, 29.28], [-2.19, 4.67, 29.2], [0.01, 9.23, 29.37], [-2.1, 5.87, 53.17], [0.1, 0.94, 52.34], [-0.09, 7.13, 52.32], [2.13, 5.87, 52.91], [0.05, 9.15, 50.68], [-2.15, 4.56, 50.83], [2.2, 4.44, 50.7], [-0.0, 2.97, 50.66], [2.19, 6.01, 48.56], [0.0, 7.53, 48.53], [-0.02, 1.39, 48.55], [-2.21, 6.03, 48.58], [-0.03, 2.97, 46.45], [2.18, 4.48, 46.42], [-2.2, 4.47, 46.44], [0.0, 9.11, 46.41], [-2.18, 6.03, 44.31], [-0.0, 1.4, 44.31], [-0.02, 7.56, 44.29], [2.15, 6.06, 44.28], [-0.03, 9.14, 42.19], [-2.18, 4.48, 42.16], [2.16, 4.47, 42.18], [0.0, 2.94, 42.15], [2.18, 6.03, 40.05], [-0.0, 7.56, 40.05], [-0.02, 1.39, 40.03], [-2.21, 6.06, 40.02], [-0.03, 2.97, 37.93], [2.18, 4.48, 37.9], [-2.2, 4.47, 37.92], [0.0, 9.11, 37.89], [-2.16, 6.02, 35.76], [-0.01, 1.31, 35.9], [-0.0, 7.54, 35.82], [2.15, 6.01, 35.7], [-0.01, 9.21, 33.78], [-2.16, 4.52, 33.57], [2.12, 4.46, 33.56], [-0.02, 2.94, 33.77], [2.12, 5.88, 31.27], [-0.1, 7.57, 31.84], [0.08, 1.37, 31.74], [-2.11, 5.8, 31.25]], "relaxed_positions_A": [[-0.0, 12.3, 7.69], [2.18, 4.61, 7.75], [-0.0, 3.04, 7.31], [2.18, 3.11, 9.64], [-0.0, 1.5, 9.69], [2.18, 6.2, 9.79], [0.0, 12.32, 11.92], [2.18, 4.62, 11.92], [-0.0, 3.07, 11.87], [-2.18, 9.25, 14.07], [0.0, 1.54, 14.07], [-2.18, 6.17, 14.07], [0.0, 6.17, 16.25], [2.18, 4.63, 16.25], [0.0, 3.08, 16.25], [2.18, 3.08, 18.43], [0.0, 1.54, 18.43], [-2.18, 6.17, 18.43], [0.0, 0.0, 20.61], [2.18, 4.63, 20.61], [0.0, 3.08, 20.61], [2.18, 3.08, 22.79], [0.0, 1.54, 22.79], [-2.18, 6.17, 22.79], [-0.0, 12.33, 24.96], [2.18, 4.62, 24.96], [0.0, 3.08, 24.98], [-2.16, 9.26, 27.17], [0.0, 1.53, 27.17], [-2.17, 6.18, 27.1], [0.01, 12.28, 29.27], [2.18, 4.7, 29.28], [-0.01, 3.14, 29.32], [-0.0, 6.14, 7.69], [-2.18, 4.61, 7.75], [-0.0, 9.21, 7.31], [-2.18, 3.11, 9.64], [-0.0, 7.67, 9.69], [-2.18, 6.2, 9.79], [0.0, 6.15, 11.92], [-2.18, 4.62, 11.92], [-0.0, 9.24, 11.87], [2.18, 9.25, 14.07], [0.0, 7.71, 14.07], [2.18, 6.17, 14.07], [0.0, 12.33, 16.25], [-2.18, 4.63, 16.25], [0.0, 9.25, 16.25], [-2.18, 3.08, 18.43], [0.0, 7.71, 18.43], [2.18, 6.17, 18.43], [0.0, 6.17, 20.61], [-2.18, 4.63, 20.61], [0.0, 9.25, 20.61], [-2.18, 3.08, 22.79], [0.0, 7.71, 22.79], [2.18, 6.17, 22.79], [0.0, 6.16, 24.95], [-2.18, 4.62, 24.95], [-0.0, 9.24, 24.97], [2.16, 9.26, 27.15], [-0.01, 7.71, 27.15], [2.17, 6.18, 27.12], [-0.02, 6.18, 29.33], [-2.18, 4.68, 29.22], [0.01, 9.24, 29.41], [-2.08, 5.88, 53.2], [0.13, 0.95, 52.37], [-0.07, 7.14, 52.35], [2.15, 5.88, 52.94], [0.07, 9.16, 50.71], [-2.13, 4.57, 50.86], [2.22, 4.45, 50.74], [0.02, 2.97, 50.69], [2.21, 6.02, 48.59], [0.02, 7.54, 48.56], [0.0, 1.4, 48.58], [-2.19, 6.04, 48.61], [-0.01, 2.98, 46.48], [2.2, 4.49, 46.45], [-2.18, 4.48, 46.47], [0.03, 9.12, 46.45], [-2.15, 6.04, 44.34], [0.02, 1.41, 44.34], [0.01, 7.57, 44.32], [2.18, 6.07, 44.31], [-0.01, 9.15, 42.22], [-2.16, 4.49, 42.19], [2.18, 4.48, 42.21], [0.03, 2.95, 42.19], [2.21, 6.04, 40.08], [0.02, 7.57, 40.08], [0.01, 1.4, 40.06], [-2.18, 6.07, 40.05], [-0.01, 2.98, 37.96], [2.2, 4.49, 37.93], [-2.18, 4.48, 37.95], [0.03, 9.12, 37.93], [-2.15, 6.02, 35.81], [-0.0, 1.34, 35.89], [0.01, 7.54, 35.85], [2.15, 6.01, 35.73], [0.01, 9.21, 33.84], [-2.14, 4.54, 33.58], [2.16, 4.49, 33.55], [0.0, 2.96, 33.78], [2.14, 5.9, 31.26], [-0.12, 7.59, 31.88], [0.09, 1.39, 31.75], [-2.14, 5.8, 31.27]], "largest_force_eV_per_A": 0.018}, "notes_on_the_results": {"warnings": ["Alone, the slab of ZrCoBi has states deep in its gap, as a face that isn't fully reconstructed does. Its bare levels, the dipole and the work may therefore be far from a real surface's, and so may the line-up where the crystals hardly bond.", "r²SCAN inverts CdSnAs₂'s bands, at least with spin–orbit coupling, so its shifts are those of its p and s levels at Γ, which were told apart once beforehand. Its edges are less sure for that.", "In r²SCAN's narrower gaps the two crystals' bands overlap, so charge that passes between them may make the offsets too small."]}, "run_times": ["structure search with the learned potential PET-MAD and D3 (110 atoms): 131 s on 16 vCPUs (AMD EPYC).", "r²SCAN+rVV10 potentials and edges of a bulk crystal in our DFT code, 2 runs (3 to 8 atoms): 6 to 7 s each on 16 vCPUs (AMD EPYC).", "HSE06 band edges of a bulk crystal in our DFT code, 2 runs (3 to 8 atoms): 12 to 13 s each on 16 vCPUs (AMD EPYC, Intel Xeon).", "r²SCAN+rVV10 relaxation of a slab in our DFT code, 3 runs (44 to 110 atoms): 81 to 354 s each on 16 vCPUs (Intel Xeon).", "r²SCAN+rVV10 single point of a slab in our DFT code, 3 runs (44 to 110 atoms): 71 to 675 s each on 16 vCPUs (Intel Xeon)."]}